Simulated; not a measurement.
{"series": "Adsorption of the dimethylaminosilanes on hydroxylated anatase TiO₂(001), with 4.7 terminal OH per nm², beyond DFT", "what_changes": "the number of amino groups", "about": "These values are gathered from the members' own records, and the series may have further members that aren't given here. A pair of members is compared in the methods that have both. The methods disagree on it if two put it in opposite orders, each by more than any stated margin, and it's otherwise too close to tell if one is within that margin. Signs are counted likewise. A percentage is null where the mean size is within the margin. Agreement between methods doesn't show that they're right.", "quantities": [{"quantity": "adsorption energy, in eV", "methods_and_checks": ["Plane-wave PAW DFT, with one adsorbate in a periodic slab's cell. A learned potential proposed the poses, r²SCAN+rVV10 relaxed the best, and the other functionals took its lowest structure, which they relaxed again on metals and left as it was elsewhere, so another form may be lower in them. Each value is for the lowest structure found in which the adsorbate stays whole, counted from the clean slab and the free adsorbate, and is negative for binding. A member that reacted in every start, or in effect in its lowest structure, is missing. Reactions weren't searched for and no barrier was calculated, so a member with no remark on a lower product may be only metastable too. Members can also differ in their cell, as each one's coverage shows, and unlike surfaces in their slab's thickness and in how fully they're ended. The methods beyond DFT are single points on r²SCAN+rVV10's structures. The RPA takes the whole slab and PBEsol's orbitals, and rSE adds renormalised single excitations. A CCSD(T)-corrected value is RPA+rSE's on the slab, or failing that r²SCAN+rVV10's, plus CCSD(T)'s difference from it on a capped cluster."], "members": [{"member": "SiH4", "note": "0.8 per nm²; no bond to the surface; in r²SCAN+rVV10 its class is unchecked against measurements; in RPA+rSE its class is unchecked against measurements", "RPA+rSE": -0.28, "RPA": -0.2, "r²SCAN+rVV10": -0.26, "rev-vdW-DF2": -0.22, "RPBE-D3": -0.32, "HSE06-D3": -0.35, "ωB97M-V": -0.29}, {"member": "SiH3(NMe2)", "note": "0.8 per nm²; N bonded to the surface's Ti at 2.19 Å; in r²SCAN+rVV10 its class is unchecked against measurements; in RPA+rSE its class is unchecked against measurements", "RPA+rSE": -1.4, "RPA": -0.85, "r²SCAN+rVV10": -1.05, "rev-vdW-DF2": -0.67, "RPBE-D3": -0.59, "HSE06-D3": -1.09, "ωB97M-V": -1.05}], "agreement": {"margin": 0.05, "all methods": {"on_each_member's_sign": {"agree": 2, "disagree": 0}, "on_each_pair's_order": {"agree": 1, "disagree": 0}}, "RPA against RPA+rSE": {"on_each_member's_sign": {"agree": 2, "disagree": 0}, "on_each_pair's_order": {"agree": 1, "disagree": 0}, "mean_difference": 0.315, "mean_absolute_difference_as_percent_of_the_mean_size": 37.5, "mean_absolute_difference_in_changes_between_members_as_percent_of_their_mean_size": 42.0}, "r²SCAN+rVV10 against RPA+rSE": {"on_each_member's_sign": {"agree": 2, "disagree": 0}, "on_each_pair's_order": {"agree": 1, "disagree": 0}, "mean_difference": 0.185, "mean_absolute_difference_as_percent_of_the_mean_size": 22.0, "mean_absolute_difference_in_changes_between_members_as_percent_of_their_mean_size": 29.5}, "rev-vdW-DF2 against RPA+rSE": {"on_each_member's_sign": {"agree": 2, "disagree": 0}, "on_each_pair's_order": {"agree": 1, "disagree": 0}, "mean_difference": 0.395, "mean_absolute_difference_as_percent_of_the_mean_size": 47.0, "mean_absolute_difference_in_changes_between_members_as_percent_of_their_mean_size": 59.8}, "RPBE-D3 against RPA+rSE": {"on_each_member's_sign": {"agree": 2, "disagree": 0}, "on_each_pair's_order": {"agree": 1, "disagree": 0}, "mean_difference": 0.385, "mean_absolute_difference_as_percent_of_the_mean_size": 50.6, "mean_absolute_difference_in_changes_between_members_as_percent_of_their_mean_size": 75.9}, "HSE06-D3 against RPA+rSE": {"on_each_member's_sign": {"agree": 2, "disagree": 0}, "on_each_pair's_order": {"agree": 1, "disagree": 0}, "mean_difference": 0.12, "mean_absolute_difference_as_percent_of_the_mean_size": 22.6, "mean_absolute_difference_in_changes_between_members_as_percent_of_their_mean_size": 33.9}, "ωB97M-V against RPA+rSE": {"on_each_member's_sign": {"agree": 2, "disagree": 0}, "on_each_pair's_order": {"agree": 1, "disagree": 0}, "mean_difference": 0.17, "mean_absolute_difference_as_percent_of_the_mean_size": 21.4, "mean_absolute_difference_in_changes_between_members_as_percent_of_their_mean_size": 32.1}}}]}